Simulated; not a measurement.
{"material": "Fm-3m NaF(100) on I4/mmm SnF₄(001)", "family": "junctions of semiconductors and insulators", "design": {"substrate": "SnF4", "film": "NaF", "fit": 1}, "method": "One abrupt interface between two stoichiometric slabs in vacuum, at 0 K, with the film strained to the substrate. Indices are on the axes of each space group's standard setting. Each crystal was relaxed beforehand in r²SCAN+rVV10 in VASP. The learned potential PET-MAD ranked its faces and endings, and with D3 chose the arrangement, and but for magnetic metals and some other magnets set the film's thinning and inner displacements and each slab's far face, which DFT holds as they are. r²SCAN+rVV10 in our DFT code (PAW, 480 eV, dipole correction) relaxed up to 6 Å on each side of the interface, and the same atoms of each slab alone, for up to three pairs of endings. The values are those of the pair with the highest work of separation less the cost of its two cuts, which is the potential's less what the bare slabs gain in DFT. Band edges are those of the unstrained bulk crystals in HSE06, plus any spin–orbit shift from r²SCAN in VASP, lined up by the atoms' potentials in each slab's middle, and followed to the interface along any field there.", "check_against_measurements": {"summary": "The valence offsets were compared with published measurements on 103 pairs, whatever face was measured, and the conduction offsets on 40, many of them derived from measured gaps. They were 0.91 and 0.93 eV off (root mean square). Half of the valence offsets were within 0.38 eV, but 19 missed by over 1 eV, and the worst by 3.9 eV. Sorted afterwards, those with a face that is said to be made neutral by a partly filled plane, or with a warning of a field, did no better than predicting no change, and those with a gap of over 6 eV were about 1.2 eV off. The work and the dipole are unchecked. About a fifth of the library was added after this comparison: most of its magnets, ordered alloys and semimetals, every crystal of over 24 atoms, and those with Pr, Nd or a noble gas.", "properties": {"valence offset": {"bar": "missed, with a mean error in a change of 0.92 eV, against a bar of 0.35 and 1.76 for predicting no change", "least_change_taken_as_resolved": "0.95 eV"}, "conduction offset": {"bar": "missed, with a mean error in a change of 0.70 eV, against a bar of 0.35 and 1.42 for predicting no change", "least_change_taken_as_resolved": "0.95 eV"}}}, "known_limit": "Our DFT code often warns that a k-mesh, which is shifted off Γ, lacks the crystal's symmetry. For 107 bulk crystals with that warning, the HSE06 gaps were within 0.1 eV of VASP's. Its effect on the slabs is untested.", "warnings": ["Nothing tests how far the two crystals would react in time, or whether this interface could be grown. Other faces, endings or oxygen contents can give very different values."], "substrate": {"formula": "SnF4", "space_group": "I4/mmm", "lattice_lengths_A": [4.065, 4.065, 7.606], "face": "(001)", "cells_in_the_ending": 1, "outer_planes_before_relaxing": "F, SnF₂ at 1.9 Å", "on_the_relaxed_bare_face": "each element's outermost atom lies at a depth of 0.0 Å for F and 1.9 Å for Sn", "hse06_gap_eV": 5.54, "r2scan_rvv10_gap_without_spin_orbit_coupling_eV": 4.07, "spin_orbit_coupling_included": true, "bare_ionisation_energy_eV": 12.5, "bare_electron_affinity_eV": 6.96}, "film": {"formula": "NaF", "space_group": "Fm-3m", "lattice_lengths_A": [4.546, 4.546, 4.546], "face": "(100)", "cells_in_the_ending": 1, "outer_planes_before_relaxing": "NaF, NaF at 2.3 Å", "on_the_relaxed_bare_face": "each element's outermost atom lies at a depth of 0.0 Å for F and 0.0 Å for Na", "note": "The lattice lengths are the unstrained crystal's, and the bare levels the strained film's.", "hse06_gap_eV": 8.84, "r2scan_rvv10_gap_without_spin_orbit_coupling_eV": 7.39, "spin_orbit_coupling_included": false, "bare_ionisation_energy_eV": 8.34, "bare_electron_affinity_eV": -0.5}, "fit": "8 cells of NaF(100) on 5 of SnF₄(001), with [010] along [120], in 82.6 Å² and 253 atoms; the film is strained by +0.0% and +0.0% in the plane and +0.3% along its normal", "values": {"valence_offset_eV": 3.99, "conduction_offset_eV": 7.29, "work_of_separation_J_per_m2": 0.14, "shortest_distance_across_A": 2.51, "interface_dipole_eV": -0.17, "alignment": "staggered (type II), with the lower conduction edge in SnF₄ and the higher valence edge in NaF"}, "standard_errors": {}, "definitions": {"valence_offset_eV": "The film's valence edge less the substrate's.", "conduction_offset_eV": "The film's conduction edge less the substrate's.", "work_of_separation_J_per_m2": "The energy to part the interface into two relaxed slabs, with the film still strained.", "shortest_distance_across_A": "The shortest distance between an atom of the substrate and one of the film.", "interface_dipole_eV": "How far joining raises the film's levels against the substrate's, from where a common vacuum level puts them."}, "search": ["the learned potential PET-MAD, with D3's dispersion, relaxed 32 placings, and has a work of separation of 0.34 J/m² for this one", "SnF₄ ends, before relaxing and in one cell of its face, in F, SnF₂ at 1.9 Å", "NaF ends, before relaxing and in one cell of its face, in NaF, NaF at 2.3 Å"], "other_endings": [], "bonding": "shortest distance across 2.51 Å (Na–F, the film's atom first); contacts within 1.17 times their covalent radii and 0.7 Å of both atoms' shortest: Na–F 2.4 per nm² at 2.51–2.52 Å", "structure": {"cell_A": [[4.065, 8.129, 0.0], [-8.129, 4.065, 0.0], [0.0, 0.0, 51.2]], "symbols": "F Sn F F F F Sn F F F F Sn F F F F Sn F F F F Sn F F F F Sn F F F F Sn F F F F Sn F F F F Sn F F F F Sn F F F F Sn F F F F Sn F F F F Sn F F F F Sn F F F F Sn F F F F Sn F F F F Sn F F F F Sn F F F F Sn F F F F Sn F F F F Sn F F F F Sn F F F F Sn F F F F Sn F F F F Sn F F F Na F Na F Na F Na F Na F Na F Na F Na F Na F Na F Na F Na F Na F Na F Na F Na F Na F Na F Na F Na F Na F Na F Na F Na F Na F Na F Na F Na F Na F Na F Na F Na F Na F Na F Na F Na F Na F Na F Na F Na F Na F Na F Na F Na F Na F Na F Na F Na F Na F Na F Na F Na F Na F Na F Na F Na F Na F Na F Na F Na F Na F Na F Na F Na F", "substrate_atoms": 125, "positions_from_the_learned_potential_A": [[-4.08, 4.07, 6.79], [-4.07, 4.06, 8.67], [-4.07, 6.09, 8.65], [-2.04, 4.06, 8.65], [-0.0, 8.13, 10.56], [-2.03, 6.1, 10.69], [-2.03, 6.1, 12.58], [-2.03, 4.06, 12.58], [-4.06, 6.1, 12.58], [-2.03, 6.1, 14.48], [-4.06, 4.06, 14.48], [-4.06, 4.06, 16.38], [-4.06, 6.1, 16.38], [-2.03, 4.06, 16.38], [-0.0, 8.13, 18.28], [-2.03, 6.1, 18.29], [-2.03, 6.1, 20.19], [-2.03, 4.06, 20.19], [-4.06, 6.1, 20.19], [-2.02, 6.1, 22.09], [-4.05, 4.07, 22.13], [-4.05, 4.07, 24.02], [-4.05, 6.1, 24.09], [-2.01, 4.07, 24.12], [-0.07, 8.22, 25.92], [-4.08, 8.13, 6.79], [-4.07, 8.13, 8.67], [-4.07, 10.16, 8.65], [-2.04, 8.13, 8.65], [-4.07, 4.07, 10.56], [-2.03, 10.16, 10.69], [-2.03, 10.16, 12.58], [-2.03, 8.13, 12.58], [-4.06, 10.16, 12.58], [-2.03, 10.16, 14.48], [-4.06, 8.13, 14.48], [-4.06, 8.13, 16.38], [-4.06, 10.16, 16.38], [-2.03, 8.13, 16.38], [-4.06, 4.06, 18.28], [-2.03, 10.16, 18.29], [-2.03, 10.16, 20.19], [-2.03, 8.13, 20.19], [-4.06, 10.16, 20.19], [-2.03, 10.17, 22.09], [-4.08, 8.13, 22.14], [-4.06, 8.13, 24.03], [-4.06, 10.15, 24.11], [-2.03, 8.12, 24.08], [-4.05, 4.09, 25.9], [4.05, 8.13, 6.79], [4.06, 8.13, 8.67], [-0.0, 2.03, 8.65], [-6.1, 4.06, 8.65], [-4.07, 8.13, 10.56], [-6.1, 6.1, 10.69], [-6.1, 6.1, 12.58], [-6.1, 4.06, 12.58], [-0.0, 2.03, 12.58], [-6.1, 6.1, 14.48], [-8.13, 4.06, 14.48], [0.0, 0.0, 16.38], [-0.0, 2.03, 16.38], [-6.1, 4.06, 16.38], [-4.06, 8.13, 18.28], [-6.1, 6.1, 18.29], [-6.1, 6.1, 20.19], [-6.1, 4.06, 20.19], [-0.0, 2.03, 20.19], [-6.11, 6.1, 22.1], [4.04, 8.13, 22.15], [-8.11, 4.06, 24.03], [-0.0, 2.03, 24.14], [-6.07, 4.07, 24.07], [-4.07, 8.1, 25.91], [-0.01, 4.07, 6.79], [-0.0, 4.06, 8.67], [-0.0, 6.09, 8.65], [2.03, 4.06, 8.65], [-0.0, 0.0, 10.56], [2.03, 6.1, 10.69], [2.03, 6.1, 12.58], [2.03, 4.06, 12.58], [-0.0, 6.1, 12.58], [2.03, 6.1, 14.48], [0.0, 4.06, 14.48], [-0.0, 4.06, 16.38], [-0.0, 6.1, 16.38], [2.03, 4.06, 16.38], [4.06, 8.13, 18.28], [2.03, 6.1, 18.29], [2.03, 6.1, 20.19], [2.03, 4.06, 20.19], [-0.0, 6.1, 20.19], [2.03, 6.1, 22.1], [0.0, 4.08, 22.18], [0.01, 4.07, 24.06], [0.02, 6.11, 24.16], [-6.09, 8.13, 24.12], [-8.03, 4.02, 25.91], [-0.01, 8.13, 6.79], [-0.0, 8.13, 8.67], [-0.0, 10.16, 8.65], [2.03, 8.13, 8.65], [-0.0, 4.07, 10.56], [-2.03, 2.03, 10.69], [-2.03, 2.03, 12.58], [2.03, 8.13, 12.58], [-4.06, 2.03, 12.58], [-2.03, 2.03, 14.48], [0.0, 8.13, 14.48], [-0.0, 8.13, 16.38], [-4.06, 2.03, 16.38], [2.03, 8.13, 16.38], [-0.0, 4.06, 18.28], [-2.03, 2.03, 18.29], [-2.03, 2.03, 20.19], [2.03, 8.13, 20.19], [-4.06, 2.03, 20.19], [-2.02, 2.03, 22.1], [0.02, 8.13, 22.15], [0.01, 8.15, 24.03], [-4.05, 2.05, 24.08], [2.05, 8.13, 24.18], [0.02, 4.07, 25.95], [-5.56, 5.52, 44.38], [0.53, 2.48, 44.41], [-3.53, 4.51, 42.1], [-5.56, 5.53, 42.09], [-5.56, 5.52, 39.81], [-4.55, 7.56, 39.81], [0.53, 2.48, 37.53], [-5.56, 5.52, 37.53], [-5.56, 5.52, 35.25], [-6.58, 3.49, 35.25], [0.53, 2.48, 32.93], [-5.56, 5.53, 32.97], [-5.57, 5.53, 30.6], [0.53, 2.49, 30.68], [0.51, 2.5, 28.31], [-5.59, 5.55, 28.32], [-3.53, 9.59, 44.38], [2.57, 6.54, 44.41], [-1.49, 8.58, 42.1], [-3.52, 9.59, 42.09], [-3.53, 9.59, 39.81], [-6.58, 3.49, 39.81], [2.57, 6.54, 37.53], [-3.53, 9.59, 37.53], [-3.53, 9.59, 35.25], [-4.55, 7.56, 35.25], [2.57, 6.54, 32.94], [-3.53, 9.59, 32.98], [-3.52, 9.59, 30.63], [2.58, 6.54, 30.7], [2.59, 6.55, 28.38], [-3.5, 9.61, 28.38], [-4.55, 2.47, 44.38], [-6.58, 3.49, 44.41], [-2.51, 1.46, 42.1], [-4.54, 2.48, 42.09], [-4.55, 2.48, 39.81], [-3.53, 4.51, 39.81], [-6.58, 3.49, 37.53], [-4.55, 2.48, 37.53], [-4.55, 2.48, 35.25], [-1.5, 8.57, 35.25], [-6.58, 3.49, 32.93], [-4.55, 2.48, 32.98], [-4.56, 2.47, 30.62], [-6.58, 3.5, 30.67], [-6.61, 3.52, 28.3], [-4.57, 2.45, 28.38], [-1.5, 3.49, 44.38], [-3.53, 4.51, 44.41], [0.54, 2.48, 42.1], [-1.49, 3.5, 42.09], [-1.5, 3.49, 39.81], [-0.48, 5.52, 39.81], [-3.53, 4.51, 37.53], [-1.5, 3.49, 37.53], [-1.5, 3.49, 35.25], [-2.52, 1.46, 35.25], [-3.54, 4.51, 32.91], [-1.5, 3.49, 32.98], [-1.51, 3.48, 30.63], [-3.54, 4.51, 30.65], [-3.56, 4.49, 28.27], [-1.54, 3.47, 28.38], [-2.51, 6.54, 44.38], [-4.55, 7.56, 44.41], [-0.48, 5.53, 42.1], [-2.51, 6.54, 42.09], [-2.52, 6.54, 39.81], [-1.5, 8.57, 39.81], [-4.55, 7.56, 37.53], [-2.52, 6.54, 37.53], [-2.52, 6.54, 35.25], [-3.53, 4.51, 35.25], [-4.54, 7.55, 32.92], [-2.51, 6.54, 32.97], [-2.51, 6.53, 30.59], [-4.53, 7.55, 30.65], [-4.52, 7.57, 28.27], [-2.5, 6.52, 28.3], [0.53, 7.55, 44.38], [-1.5, 8.57, 44.41], [2.57, 6.54, 42.1], [0.54, 7.56, 42.09], [0.53, 7.56, 39.81], [-2.52, 1.46, 39.81], [-1.5, 8.57, 37.53], [0.53, 7.56, 37.53], [0.53, 7.56, 35.25], [-0.48, 5.52, 35.25], [-1.5, 8.57, 32.93], [0.53, 7.55, 32.99], [0.53, 7.54, 30.66], [-1.5, 8.56, 30.67], [-1.47, 8.55, 28.28], [0.56, 7.51, 28.44], [-0.48, 0.44, 44.38], [-2.51, 1.46, 44.41], [-6.57, 3.5, 42.1], [-0.48, 0.45, 42.09], [-0.48, 0.44, 39.81], [0.53, 2.48, 39.81], [-2.52, 1.46, 37.53], [-0.48, 0.44, 37.53], [-0.48, 0.44, 35.25], [2.57, 6.54, 35.25], [-2.52, 1.46, 32.94], [-0.48, 0.45, 32.99], [-0.49, 0.45, 30.67], [-2.53, 1.46, 30.7], [-2.55, 1.44, 28.37], [-0.52, 0.48, 28.46], [1.55, 4.51, 44.38], [-0.48, 5.52, 44.41], [-4.54, 7.56, 42.1], [1.56, 4.51, 42.09], [1.55, 4.51, 39.81], [2.57, 6.54, 39.81], [-0.48, 5.52, 37.53], [1.55, 4.51, 37.53], [1.55, 4.51, 35.25], [0.53, 2.48, 35.25], [-0.49, 5.52, 32.93], [1.55, 4.51, 32.98], [1.56, 4.51, 30.63], [-0.48, 5.51, 30.67], [-0.47, 5.48, 28.31], [1.58, 4.52, 28.38]], "relaxed_positions_A": [[-4.08, 4.07, 6.79], [-4.07, 4.06, 8.67], [-4.07, 6.09, 8.65], [-2.04, 4.06, 8.65], [-0.0, 8.13, 10.56], [-2.03, 6.1, 10.69], [-2.03, 6.1, 12.58], [-2.03, 4.06, 12.58], [-4.06, 6.1, 12.58], [-2.03, 6.1, 14.48], [-4.06, 4.06, 14.48], [-4.06, 4.06, 16.38], [-4.06, 6.1, 16.38], [-2.03, 4.06, 16.38], [0.0, 8.13, 18.28], [-2.03, 6.1, 18.29], [-2.03, 6.1, 20.19], [-2.03, 4.06, 20.19], [-4.06, 6.1, 20.19], [-2.02, 6.1, 22.07], [-4.06, 4.06, 22.12], [-4.06, 4.07, 24.01], [-4.07, 6.09, 24.02], [-2.03, 4.07, 24.06], [-0.07, 8.19, 25.89], [-4.08, 8.13, 6.79], [-4.07, 8.13, 8.67], [-4.07, 10.16, 8.65], [-2.04, 8.13, 8.65], [-4.07, 4.07, 10.56], [-2.03, 10.16, 10.69], [-2.03, 10.16, 12.58], [-2.03, 8.13, 12.58], [-4.06, 10.16, 12.58], [-2.03, 10.16, 14.48], [-4.06, 8.13, 14.48], [-4.06, 8.13, 16.38], [-4.06, 10.16, 16.38], [-2.03, 8.13, 16.38], [-4.06, 4.06, 18.28], [-2.03, 10.16, 18.29], [-2.03, 10.16, 20.19], [-2.03, 8.13, 20.19], [-4.06, 10.16, 20.19], [-2.03, 10.16, 22.07], [-4.07, 8.11, 22.11], [-4.07, 8.12, 24.0], [-4.08, 10.15, 24.03], [-2.04, 8.13, 24.01], [-4.06, 4.08, 25.88], [4.05, 8.13, 6.79], [4.06, 8.13, 8.67], [-0.0, 2.03, 8.65], [-6.1, 4.06, 8.65], [-4.07, 8.13, 10.56], [-6.1, 6.1, 10.69], [-6.1, 6.1, 12.58], [-6.1, 4.06, 12.58], [0.0, 2.03, 12.58], [-6.1, 6.1, 14.48], [-8.13, 4.06, 14.48], [0.0, 0.0, 16.38], [0.0, 2.03, 16.38], [-6.1, 4.06, 16.38], [-4.06, 8.13, 18.28], [-6.1, 6.1, 18.29], [-6.1, 6.1, 20.19], [-6.1, 4.06, 20.19], [0.0, 2.03, 20.19], [-6.11, 6.09, 22.08], [4.05, 8.13, 22.12], [-8.13, 4.06, 24.01], [-0.01, 2.03, 24.06], [-6.09, 4.06, 24.0], [-4.07, 8.1, 25.88], [-0.01, 4.07, 6.79], [-0.0, 4.06, 8.67], [-0.0, 6.09, 8.65], [2.03, 4.06, 8.65], [-0.0, 0.0, 10.56], [2.03, 6.1, 10.69], [2.03, 6.1, 12.58], [2.03, 4.06, 12.58], [0.0, 6.1, 12.58], [2.03, 6.1, 14.48], [0.0, 4.06, 14.48], [0.0, 4.06, 16.38], [0.0, 6.1, 16.38], [2.03, 4.06, 16.38], [4.06, 8.13, 18.28], [2.03, 6.1, 18.29], [2.03, 6.1, 20.19], [2.03, 4.06, 20.19], [0.0, 6.1, 20.19], [2.03, 6.09, 22.07], [0.0, 4.07, 22.14], [0.0, 4.07, 24.03], [0.01, 6.1, 24.06], [-6.1, 8.12, 24.04], [-8.05, 4.02, 25.88], [-0.01, 8.13, 6.79], [-0.0, 8.13, 8.67], [-0.0, 10.16, 8.65], [2.03, 8.13, 8.65], [-0.0, 4.07, 10.56], [-2.03, 2.03, 10.69], [-2.03, 2.03, 12.58], [2.03, 8.13, 12.58], [-4.06, 2.03, 12.58], [-2.03, 2.03, 14.48], [0.0, 8.13, 14.48], [0.0, 8.13, 16.38], [-4.06, 2.03, 16.38], [2.03, 8.13, 16.38], [0.0, 4.06, 18.28], [-2.03, 2.03, 18.29], [-2.03, 2.03, 20.19], [2.03, 8.13, 20.19], [-4.06, 2.03, 20.19], [-2.02, 2.03, 22.08], [0.02, 8.12, 22.13], [-0.0, 8.14, 24.02], [-4.05, 2.04, 24.03], [2.04, 8.13, 24.1], [-0.0, 4.07, 25.91], [-5.56, 5.52, 44.34], [0.54, 2.47, 44.38], [-3.52, 4.51, 42.07], [-5.55, 5.53, 42.06], [-5.56, 5.52, 39.77], [-4.55, 7.55, 39.77], [0.54, 2.47, 37.5], [-5.56, 5.52, 37.5], [-5.56, 5.52, 35.22], [-6.58, 3.49, 35.22], [0.54, 2.48, 32.93], [-5.56, 5.53, 32.92], [-5.56, 5.53, 30.61], [0.54, 2.49, 30.63], [0.52, 2.5, 28.35], [-5.58, 5.54, 28.28], [-3.53, 9.59, 44.34], [2.57, 6.54, 44.38], [-1.49, 8.57, 42.07], [-3.52, 9.59, 42.06], [-3.53, 9.59, 39.77], [-6.58, 3.49, 39.77], [2.57, 6.54, 37.5], [-3.53, 9.59, 37.5], [-3.53, 9.59, 35.22], [-4.55, 7.55, 35.22], [2.57, 6.54, 32.94], [-3.53, 9.59, 32.92], [-3.52, 9.59, 30.63], [2.58, 6.54, 30.66], [2.59, 6.55, 28.4], [-3.51, 9.61, 28.33], [-4.54, 2.47, 44.34], [-6.58, 3.49, 44.38], [-2.51, 1.46, 42.07], [-4.54, 2.48, 42.06], [-4.55, 2.47, 39.77], [-3.53, 4.51, 39.77], [-6.58, 3.49, 37.5], [-4.55, 2.47, 37.5], [-4.55, 2.47, 35.22], [-1.5, 8.57, 35.22], [-6.58, 3.49, 32.93], [-4.55, 2.48, 32.92], [-4.56, 2.47, 30.63], [-6.58, 3.5, 30.63], [-6.59, 3.51, 28.34], [-4.56, 2.46, 28.33], [-1.5, 3.49, 44.34], [-3.53, 4.51, 44.38], [0.54, 2.48, 42.07], [-1.49, 3.49, 42.06], [-1.5, 3.49, 39.77], [-0.48, 5.52, 39.77], [-3.53, 4.51, 37.5], [-1.5, 3.49, 37.5], [-1.5, 3.49, 35.22], [-2.51, 1.46, 35.22], [-3.53, 4.51, 32.92], [-1.5, 3.49, 32.92], [-1.51, 3.49, 30.63], [-3.54, 4.51, 30.61], [-3.55, 4.5, 28.3], [-1.52, 3.47, 28.33], [-2.51, 6.54, 44.34], [-4.54, 7.55, 44.38], [-0.47, 5.53, 42.07], [-2.51, 6.54, 42.06], [-2.51, 6.54, 39.77], [-1.5, 8.57, 39.77], [-4.55, 7.55, 37.5], [-2.51, 6.54, 37.5], [-2.51, 6.54, 35.22], [-3.53, 4.51, 35.22], [-4.54, 7.55, 32.92], [-2.51, 6.54, 32.91], [-2.51, 6.53, 30.61], [-4.54, 7.55, 30.61], [-4.52, 7.57, 28.3], [-2.49, 6.52, 28.28], [0.54, 7.55, 44.34], [-1.5, 8.57, 44.38], [2.57, 6.54, 42.07], [0.54, 7.56, 42.06], [0.54, 7.55, 39.77], [-2.51, 1.46, 39.77], [-1.5, 8.57, 37.5], [0.54, 7.55, 37.5], [0.54, 7.55, 35.22], [-0.48, 5.52, 35.22], [-1.5, 8.57, 32.92], [0.53, 7.55, 32.93], [0.54, 7.54, 30.66], [-1.5, 8.56, 30.63], [-1.48, 8.55, 28.34], [0.56, 7.52, 28.4], [-0.48, 0.44, 44.34], [-2.51, 1.46, 44.38], [-6.57, 3.49, 42.07], [-0.47, 0.45, 42.06], [-0.48, 0.44, 39.77], [0.54, 2.47, 39.77], [-2.51, 1.46, 37.5], [-0.48, 0.44, 37.5], [-0.48, 0.44, 35.22], [2.57, 6.54, 35.22], [-2.52, 1.46, 32.94], [-0.48, 0.44, 32.94], [-0.48, 0.45, 30.67], [-2.52, 1.46, 30.66], [-2.54, 1.45, 28.4], [-0.5, 0.47, 28.42], [1.55, 4.5, 44.34], [-0.48, 5.52, 44.38], [-4.54, 7.56, 42.07], [1.56, 4.51, 42.06], [1.55, 4.51, 39.77], [2.57, 6.54, 39.77], [-0.48, 5.52, 37.5], [1.55, 4.51, 37.5], [1.55, 4.51, 35.22], [0.54, 2.47, 35.22], [-0.48, 5.52, 32.93], [1.55, 4.51, 32.93], [1.56, 4.51, 30.63], [-0.48, 5.51, 30.63], [-0.47, 5.5, 28.34], [1.58, 4.52, 28.34]], "largest_force_eV_per_A": 0.108}, "run_times": ["structure search with the learned potential PET-MAD and D3 (253 atoms): 538 s on 16 vCPUs (AMD EPYC).", "r²SCAN+rVV10 potentials and edges of a bulk crystal in our DFT code, 2 runs (2 to 5 atoms): 4 to 5 s each on 16 vCPUs (AMD EPYC).", "HSE06 band edges of a bulk crystal in our DFT code, 2 runs (2 to 5 atoms): 6 s each on 16 vCPUs (AMD EPYC).", "r²SCAN+rVV10 relaxation of a slab in our DFT code, 3 runs (125 to 253 atoms): 63 to 591 s each on 16 vCPUs (AMD EPYC, Intel Xeon).", "r²SCAN+rVV10 single point of a slab in our DFT code (253 atoms): 466 s on 60 vCPUs (Intel Xeon).", "r²SCAN+rVV10 single point of a slab in our DFT code, 2 runs (125 to 128 atoms): 109 to 123 s each on 16 vCPUs (AMD EPYC, Intel Xeon)."]}